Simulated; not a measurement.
{"reaction": "Ir(acac)(CO)2 + NH2 → Ir(CH3C(O)CHC(CH2)O)(CO)2 + NH3", "what": "Abstraction in the gas: NH2 takes H from C.", "abbreviations": {"acac": "acetylacetonate, C5H7O2"}, "about": "One reaction of two uncharged molecules in the gas. The first is a precursor for atomic layer or chemical vapour deposition, a fragment of one or the product of its earlier exchanges, and the other a co-reactant, etchant, by-product or radical that it may meet. Such reactions run where doses overlap, and are only analogues of those on a surface. The reaction was listed by rule, so the same pair may react faster in another way, and its molecules may never have been made. Each is taken as a monomer, though some, such as BH3 and many of Al's, dimerise. Formulas show which atoms are joined, and no multiple bonds.", "method": {"program": "PySCF 2.15.1, in Gaussian basis sets with density fitting. Elements beyond Kr have scalar-relativistic core potentials, and lighter ones no relativity.", "search": "The learned potential OrbMol-v2 searched each molecule's shapes, conformers and spins. It sought the path from random guesses with the bonds half made, and by drawing the free molecules together, and followed each saddle down on both sides. Isomers of one complex are taken to interconvert freely.", "structures": "The lowest few forms of each molecule and the lowest path's saddles were relaxed in ωB97X-D3(BJ), in def2-TZVP with def2-SVP on C and H. So were that path's intermediates, and the reactants' complex and the deepest one where the potential binds them by over 34 kJ/mol, in one whole spin. That functional also gave the harmonic vibrations (by finite differences), the dipoles, the Mayer bond orders and the Hirshfeld charges, whose free atoms are spherical, spin-restricted Hartree–Fock ones.", "energies": "Single points on those structures in def2-TZVPD, with no counterpoise correction. ωB97M-V is the main method, and each molecule has the spin that is lowest in it. Open shells are unrestricted, and so is a singlet saddle, pair's complex or molecule with a partly filled d shell, where ωB97X-D3(BJ) finds that lower. Those states were tested for stability only in that functional, from which the others start. The d⁰ molecules of Cr, Ru and Os were tested too, unless a doubt says otherwise, but are taken as open shells only where all four functionals prefer that by 8 kJ/mol or more, since exact exchange favours it. Other singlet molecules are restricted and untested. r²SCAN has no exact exchange, and usually puts barriers too low. Spin–orbit coupling is left out, but for the levels of free O, OH and halogen atoms, which are from separate first-order PBE0 runs in our DFT code.", "thermal_terms": "Ideal gases at 1 bar, of rigid rotors with unscaled harmonic vibrations, each in one conformer. The entropy of modes under about 100 cm⁻¹ is damped by Grimme's formula. All the methods share these terms.", "rates": "Transition-state theory from the free reactants over each saddle, with Eckart's tunnelling. That is in series with their meeting, as hard spheres 5 Å across, and with the products' parting, by detailed balance with such a meeting (or for a single product, with its falling apart at kT/h). They're forward rates, in the limit of high pressure, with any complex in a steady state. An error of 10 kJ/mol changes one eightfold at 300 °C. The shared entropies' error can be tenfold too, and isn't in the spread."}, "known_errors": ["Against measurements on small molecules, ωB97M-V missed three of our five marks. Its reaction enthalpies are off by 7 kJ/mol on average (8%) in 27 cases with no transition metal, which passed, and by 20 (24%) in 14 with one, which missed. Its 16 rates of abstraction are off threefold on average, which passed. Its 12 other rates are off twentyfold, and their changes between like cases by 106%, which missed. The worst are its only two of transition metals: Ti(NMe2)4 with NH3 is ten million times too slow, for no known reason, and Fe(CO)4 with H2, which changes spin, 20,000 times too fast. Its 20 activation energies are off by 7 kJ/mol (42%), which missed. In that order CCSD(T), which lacks that Ti case, is off by 6%, 16%, elevenfold, eightfold and 21%. Four more cases have no calculated rate. Nearly all the rates are of silanes and germanes, and none is of Mo, W, Ru, Rh or Ir, nor of an exchange between centres, a silylation, an addition to an oxo or a transfer of O.", "In 47 random cases with a rate, most of them small, a separate search from other random starts gave one over ten times higher in 1 (2%), by 300,000 times, and over ten times lower in 2.", "DFT refines only the potential's lowest saddle for a stage, unless that fails. "], "molecules": {"Ir(acac)(CO)2": {"spin": "singlet", "reacting_bonds": ["C–H 1.10 Å, order 0.95"], "charges_e": ["Ir +0.09", "C -0.11"], "dipole_D": 4.24, "symmetry_number": 2}, "NH2": {"spin": "doublet", "dipole_D": 1.95, "symmetry_number": 2}, "Ir(CH3C(O)CHC(CH2)O)(CO)2": {"spin": "doublet", "charges_e": ["Ir +0.09"], "dipole_D": 4.62, "symmetry_number": 1}, "NH3": {"spin": "singlet", "reacting_bonds": ["N–H 1.01 Å, order 1.00"], "charges_e": ["N -0.33"], "dipole_D": 1.7, "symmetry_number": 3}}, "reaction_enthalpy_at_298_K_kJ_mol": {"ωB97M-V": -52.1, "PW6B95-D3(BJ)": -57.7, "PBE0-D3(BJ)": -56.1, "r²SCAN-D4": -59.6, "range": "7.5 kJ/mol, 13% of their mean size", "signs": "agree"}, "of_which_zero_point_kJ_mol": 5.3, "reaction_entropy_at_298_K_J_mol_K": 0.0, "ωB97M-V_reaction_free_energy_at_1_bar_kJ_mol": {"100 °C": -52.3, "200 °C": -52.7, "300 °C": -53.2, "400 °C": -53.7}, "paths": [{"whole_spin": "doublet", "tries": 224, "path": "The lowest found. A lower one may exist.", "stages": [{"saddle_between": "the reactants' complex and the products' complex, by descents on the potential, whose saddle is like this one", "imaginary_mode_cm-1": "1776i", "enthalpy_over_the_free_reactants_at_298_K_kJ_mol": {"ωB97M-V": 28.1, "PW6B95-D3(BJ)": 17.5, "PBE0-D3(BJ)": 9.8, "r²SCAN-D4": 1.3, "range": "26.8 kJ/mol, 189% of their mean size", "signs": "too near zero to tell"}, "of_which_zero_point_kJ_mol": -1.9, "entropy_at_298_K_J_mol_K": -133.5, "parting": ["C–H 1.29 Å, order 0.58"], "forming": ["N–H 1.31 Å, order 0.48"], "other_bonds_between_the_two": ["C–N 2.58 Å, order 0.12"], "charge_on_the_first_reactants_atoms_e": 0.02, "spin_on_them": 0.43, "structure_Å": "Ir 0.00 0.00 0.00; C -0.47 -4.07 -1.38; H 0.73 -4.28 -1.80; H -0.75 -5.03 -0.94; H -1.04 -3.80 -2.27; C -0.33 -2.95 -0.42; O -0.26 -1.79 -0.95; C -0.21 -3.23 0.95; H -0.28 -4.28 1.26; C -0.02 -2.27 1.96; C 0.09 -2.70 3.40; H 1.05 -2.36 3.80; H -0.70 -2.20 3.98; H 0.00 -3.79 3.52; O 0.08 -1.01 1.77; C -0.08 0.89 -1.61; O -0.13 1.43 -2.63; C 0.24 1.60 0.89; O 0.40 2.59 1.45; N 1.90 -4.22 -2.37; H 1.63 -4.23 -3.36; H 2.12 -3.24 -2.18"}], "lowest_complexes_found": [{"what": "the reactants' complex", "enthalpy_over_the_free_reactants_at_298_K_kJ_mol": {"ωB97M-V": -11.0, "PW6B95-D3(BJ)": -10.8, "PBE0-D3(BJ)": -10.7, "r²SCAN-D4": -12.0, "range": "1.3 kJ/mol, 12% of their mean size", "signs": "agree"}, "entropy_at_298_K_J_mol_K": -100.6, "parting": ["C–H 1.10 Å, order 0.94"], "forming": ["N–H 3.12 Å, order 0.00"], "charge_on_the_first_reactants_atoms_e": 0.02, "spin_on_them": 0.03}]}], "rates": {"°C": [100, 200, 300, 400], "log10_rate_constant_cm3_per_molecule_and_s": {"ωB97M-V": [-16.5, -15.9, -15.4, -15.0], "PW6B95-D3(BJ)": [-15.1, -14.8, -14.5, -14.2], "PBE0-D3(BJ)": [-14.2, -14.0, -13.8, -13.7], "r²SCAN-D4": [-13.3, -13.3, -13.2, -13.1], "range": [3.2, 2.6, 2.2, 1.9]}, "ωB97M-V_log10_chance_per_collision": [-7.2, -6.7, -6.3, -5.9], "ωB97M-V_limited_at_300_°C_by": "a saddle", "ωB97M-V_tunnelling_factor_at_the_highest_saddle": [8.2, 3.6, 2.4, 1.9]}, "run_times": ["search over shapes, conformers and spins, with the learned potential OrbMol-v2, 4 runs (3 to 19 atoms): 9 to 111 s each on 4 vCPUs (AMD EPYC).", "ωB97X-D3(BJ) relaxations and vibrations, and single points in four functionals, in PySCF (19 atoms): 1,615 s on 16 vCPUs (AMD EPYC).", "ωB97X-D3(BJ) relaxations and vibrations, and single points in four functionals, in PySCF, 2 runs (3 to 4 atoms): 12 to 16 s each on 4 vCPUs (AMD EPYC).", "ωB97X-D3(BJ) relaxations and vibrations, and single points in four functionals, in PySCF (18 atoms): 3,833 s on 8 vCPUs (AMD EPYC).", "search for a reaction's path, with the learned potential OrbMol-v2, 2 runs (22 atoms): 417 to 669 s each on 16 vCPUs (AMD EPYC, Intel Xeon).", "ωB97X-D3(BJ) saddle search and vibrations, and single points in four functionals, in PySCF (22 atoms): 2,936 s on 16 vCPUs (AMD EPYC).", "ωB97X-D3(BJ) relaxation of a complex, its vibrations, and single points in four functionals, in PySCF (22 atoms): 3,511 s on 16 vCPUs (AMD EPYC)."]}